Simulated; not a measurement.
{"formula": "Nb32N3", "space_group": "P2/m", "property": "plasma frequency and Fermi velocity", "method": {"name": "r²SCAN", "program": "The DFT code and BoltzTraP2 26.3.1", "known_error": "In our tests on 28 metals, its plasma frequencies missed the measured ones by 13% in the median and were mostly too high, most of all in the magnets Fe and FeSn, at 1.7 and 2.6 times the measured."}, "notes": ["BoltzTraP2 interpolated the bands from 5340 irreducible k-points. The sums over the Fermi surface are at 300 K, without spin–orbit coupling. The plasma frequency is Drude's, unscreened. All electrons are taken to have one mean free path λ, which isn't calculated. Correlations that make electrons heavier are left out."], "structure": {"cell": {"a": 9.534, "b": 3.272, "c": 19.104, "beta": 90.78}, "sites": [["Nb", "2m", 0.1096, 0, 0.8117], ["Nb", "2m", 0.1196, 0, 0.3161], ["Nb", "2m", 0.1276, 0, 0.5645], ["Nb", "2m", 0.1563, 0, 0.0774], ["Nb", "2m", 0.372, 0, 0.9411], ["Nb", "2m", 0.3721, 0, 0.4442], ["Nb", "2m", 0.3788, 0, 0.6909], ["Nb", "2m", 0.3932, 0, 0.1955], ["Nb", "2n", 0.1097, 0.5, 0.9437], ["Nb", "2n", 0.1187, 0.5, 0.4418], ["Nb", "2n", 0.1196, 0.5, 0.6853], ["Nb", "2n", 0.1304, 0.5, 0.1937], ["Nb", "2n", 0.3393, 0.5, 0.8246], ["Nb", "2n", 0.3566, 0.5, 0.3278], ["Nb", "2n", 0.3724, 0.5, 0.5613], ["Nb", "2n", 0.3859, 0.5, 0.0639], ["N", "1a", 0, 0, 0], ["N", "2n", 0.4921, 0.5, 0.7487]], "relaxed_in": "r²SCAN", "starting_structure": "a guess, made by putting other elements into another crystal's structure, and relaxing or resizing it with learned potentials"}, "values": {"plasma_frequency_eV": 3.92, "rms_fermi_velocity_1e5_m_per_s": 3.29, "resistivity_times_mean_free_path_1e-16_ohm_m2": 11.2, "lowest_plasma_frequency_eV": 2.49, "highest_plasma_frequency_eV": 5.72, "resistivity_times_mean_free_path_along_best_axis_1e-16_ohm_m2": 5.39, "resistivity_times_mean_free_path_along_worst_axis_1e-16_ohm_m2": 25.7}, "ground_state": {"method": "r²SCAN", "program": "dft", "energy_above_hull_meV_per_atom": 25, "magnetic_order": "none"}, "notes_on_the_results": {"notes": ["The plasma frequency is 5.72 eV along b, 2.67 at 15° from a and 2.49 at 15° from the normal to the ab plane, with a root mean square of 3.92. On their own k-mesh, these sums have 0.92 states per eV and atom at the Fermi level.", "The resistivity times λ is 5.39 × 10⁻¹⁶ Ω m² along b, 22.7 at 16° from a and 25.7 at 16° from the normal to the ab plane, with a harmonic mean of 11.2."]}, "run_times": {"this_property": ["r²SCAN single point with band energies, 25 runs (35 atoms, 72 k-points): from 38 s (bands at 42 k-points) to 4.6 min (bands at 320 k-points) on 16 vCPUs, summing to 59 min.", "BoltzTraP2, band interpolation and Boltzmann transport, 5 runs (35 atoms, 34 bands): from 3 s (272 irreducible k-points) to 19 s (1,881 irreducible k-points) on 4 vCPUs (Intel Xeon), summing to 37 s.", "BoltzTraP2, band interpolation and Boltzmann transport (35 atoms, 34 bands, 5,340 irreducible k-points): 77 s on 32 vCPUs (AMD EPYC).", "Together these used 16 vCPU-hours."]}}